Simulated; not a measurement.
{"formula": "FrCaAsO4", "space_group": "P2_1/m", "property": "effective masses", "method": {"name": "r²SCAN without spin–orbit coupling or phonons, as the bare bands' conductivity masses, averaged over each edge's carriers at 300 K", "program": "The DFT code and BoltzTraP2 26.3.1"}, "notes": ["A carrier's mass is the harmonic mean over directions.", "The distance to the next band is the least at one k-point, among the states within 0.1 eV of the edge.", "Values are capped at 50 mₑ. A heavier mass is only rough, and the interpolation's noise can make it far too light.", "The remaining notes are on the crystal's structure and ground state.", "Nearly all the compounds of Fr from which the hull is built are copies of like elements' compounds, so a missing competing phase is likelier than usual.", "The gap in r²SCAN is typically 20 to 30% too narrow, by our tests."], "caution": "Some of these results are doubtful; see the notes after them.", "structure": {"cell": {"a": 5.821, "b": 5.979, "c": 8.103, "beta": 107.72}, "sites": [["Fr", "2e", 0.2076, 0.25, 0.4343], ["Ca", "2e", 0.2894, 0.25, 0.961], ["As", "2e", 0.746, 0.25, 0.8537], ["O", "2e", 0.9132, 0.25, 0.7157], ["O", "2e", 0.9429, 0.25, 0.0556], ["O", "4f", 0.4456, 0.5283, 0.1705]], "relaxed_in": "r²SCAN", "starting_structure": "a guess, made by putting other elements into another crystal's structure, with its cell estimated from like compounds, by learned potentials and a fit to DFT's volumes"}, "values": {"electron_mass_mₑ": 0.42, "electron_masses_by_direction_mₑ": {"at 7° from the normal to the bc plane": 0.41, "along b": 0.42, "at 7° from c": 0.43}, "electron_density_of_states_mass_mₑ": 0.42, "effective_density_of_conduction_states_at_300_K_per_cm3": 6.7e+18, "conduction_bottom_at": "Γ", "distance_to_the_next_conduction_band_eV": 1.77, "hole_mass_mₑ": 6.7, "hole_masses_by_direction_mₑ": {"along b": 2.6, "along a": 19, "normal to the ab plane": "over 50"}, "hole_density_of_states_mass_mₑ": 9.4, "effective_density_of_valence_states_at_300_K_per_cm3": 7.2e+20, "valence_top_at": "Γ", "distance_to_the_next_valence_band_eV": 0.04}, "ground_state": {"method": "r²SCAN", "program": "dft", "energy_above_hull_meV_per_atom": 0, "magnetic_order": "none"}, "notes_on_the_results": {"notes": ["Holes, whose edge lies at Γ: 2.57 mₑ along b, 19.0 along a and 230 normal to the ab plane, with a harmonic mean of 6.72. Their density-of-states mass, with all bands and valleys, is 9.40 mₑ. At the edge's own wavevector, the next band lies 0.31 eV lower. Among the states within 0.1 eV of the edge, that vertical distance falls to about 0.04 eV."], "on_the_method": {"known_error": "We have no test on bands as narrow as its holes', whose masses depend strongly on the functional, and whose real carriers often hop as small polarons, while in our tests the electrons' masses of 12 semiconductors were 8% off HSE06's."}}, "run_times": {"this_property": ["r²SCAN single point with band energies, 5 runs (14 atoms, 36 k-points): from 10 s (bands at 144 k-points) to 25 s (bands at 235 k-points) on 16 vCPUs, summing to 89 s.", "r²SCAN single point with band energies, 2 runs (14 atoms, 36 k-points): 26 s (bands at 1 k-point) and 29 s (bands at 35 k-points) on 4 vCPUs (Intel Xeon).", "BoltzTraP2, band interpolation and Boltzmann transport (14 atoms, 6 bands, 445 irreducible k-points): 18 s on 4 vCPUs (AMD EPYC).", "Together these used 29 vCPU-minutes."]}}